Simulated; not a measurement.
{"series": "Ordered monolayers: Si–H* + R–C≡CH → Si–CH=CHR*; Si(110), with one H on each top Si atom; 4.79 molecules per nm²", "what_changes": "the tail", "about": "These values are gathered from the members' own records, and the series may have further members that aren't given here. A pair of members is compared in the methods that have both. The methods disagree on it if two put it in opposite orders, each by more than any stated margin, and it's otherwise too close to tell if one is within that margin. Signs are counted likewise. A percentage is null where the mean size is within the margin. Agreement between methods doesn't show that they're right.", "quantities": [{"quantity": "the energy of the equation, per molecule, in eV", "methods_and_checks": ["Plane-wave PAW DFT in VASP 6.6.1, at 0 K with no vibrations. rev-vdW-DF2 relaxed the structures, and r²SCAN+rVV10, optB88-vdW and BEEF-vdW are single points on those. These calculations missed our marks against measured monolayers, as their changes of work function are off by 69 to 87%, mostly too negative, and their energies are unchecked. A second, harder search of 55 random layers found a packing over 0.1 eV lower for 3 of them, by up to 0.3 eV (16%). It moved their changes of work function, which depend strongly on the packing, by about 0.14 eV (12%) on average, and by up to 1.6 eV."], "members": [{"member": "R = butyl", "rev-vdW-DF2": -2.25, "r²SCAN+rVV10": -2.33, "optB88-vdW": -2.38, "BEEF-vdW": -2.04}, {"member": "R = phenyl", "rev-vdW-DF2": -2.43, "r²SCAN+rVV10": -2.55, "optB88-vdW": -2.57, "BEEF-vdW": -2.05}, {"member": "R = octyl", "rev-vdW-DF2": -2.59, "r²SCAN+rVV10": -2.65, "optB88-vdW": -2.85, "BEEF-vdW": -2.34}, {"member": "R = dodecyl", "rev-vdW-DF2": -2.92, "r²SCAN+rVV10": -3.02, "optB88-vdW": -3.34, "BEEF-vdW": -2.49}, {"member": "R = octadecyl", "rev-vdW-DF2": -3.45, "r²SCAN+rVV10": -3.56, "optB88-vdW": -4.08, "BEEF-vdW": -2.82}], "agreement": {"margin": 0.1, "all methods": {"on_each_member's_sign": {"agree": 5, "disagree": 0}, "on_each_pair's_order": {"agree": 8, "disagree": 0, "too_close_to_tell": 2}}, "r²SCAN+rVV10 against rev-vdW-DF2": {"on_each_member's_sign": {"agree": 5, "disagree": 0}, "on_each_pair's_order": {"agree": 9, "disagree": 0, "too_close_to_tell": 1}, "mean_difference": -0.094, "mean_absolute_difference_as_percent_of_the_mean_size": 3.4, "mean_absolute_difference_in_changes_between_members_as_percent_of_their_mean_size": 5.2}, "optB88-vdW against rev-vdW-DF2": {"on_each_member's_sign": {"agree": 5, "disagree": 0}, "on_each_pair's_order": {"agree": 10, "disagree": 0}, "mean_difference": -0.316, "mean_absolute_difference_as_percent_of_the_mean_size": 11.6, "mean_absolute_difference_in_changes_between_members_as_percent_of_their_mean_size": 44.3}, "BEEF-vdW against rev-vdW-DF2": {"on_each_member's_sign": {"agree": 5, "disagree": 0}, "on_each_pair's_order": {"agree": 9, "disagree": 0, "too_close_to_tell": 1}, "mean_difference": 0.38, "mean_absolute_difference_as_percent_of_the_mean_size": 13.9, "mean_absolute_difference_in_changes_between_members_as_percent_of_their_mean_size": 35.3}}}, {"quantity": "the change of work function, in eV", "methods_and_checks": ["Plane-wave PAW DFT in VASP 6.6.1, at 0 K with no vibrations. rev-vdW-DF2 relaxed the structures, and r²SCAN+rVV10, optB88-vdW and BEEF-vdW are single points on those. These calculations missed our marks against measured monolayers, as their changes of work function are off by 69 to 87%, mostly too negative, and their energies are unchecked. A second, harder search of 55 random layers found a packing over 0.1 eV lower for 3 of them, by up to 0.3 eV (16%). It moved their changes of work function, which depend strongly on the packing, by about 0.14 eV (12%) on average, and by up to 1.6 eV."], "members": [{"member": "R = butyl", "rev-vdW-DF2": -1.09, "r²SCAN+rVV10": -1.12, "optB88-vdW": -1.08, "BEEF-vdW": -1.07}, {"member": "R = phenyl", "rev-vdW-DF2": -0.96, "r²SCAN+rVV10": -1.0, "optB88-vdW": -0.96, "BEEF-vdW": -0.96}, {"member": "R = octyl", "rev-vdW-DF2": -1.09, "r²SCAN+rVV10": -1.13, "optB88-vdW": -1.08, "BEEF-vdW": -1.08}, {"member": "R = dodecyl", "rev-vdW-DF2": -1.05, "r²SCAN+rVV10": -1.09, "optB88-vdW": -1.04, "BEEF-vdW": -1.04}, {"member": "R = octadecyl", "rev-vdW-DF2": -0.97, "r²SCAN+rVV10": -1.0, "optB88-vdW": -0.96, "BEEF-vdW": -0.96}], "agreement": {"margin": 0.3, "all methods": {"on_each_member's_sign": {"agree": 5, "disagree": 0}, "on_each_pair's_order": {"agree": 0, "disagree": 0, "too_close_to_tell": 10}}, "r²SCAN+rVV10 against rev-vdW-DF2": {"on_each_member's_sign": {"agree": 5, "disagree": 0}, "on_each_pair's_order": {"agree": 0, "disagree": 0, "too_close_to_tell": 10}, "mean_difference": -0.036, "mean_absolute_difference_as_percent_of_the_mean_size": 3.5, "mean_absolute_difference_in_changes_between_members_as_percent_of_their_mean_size": null}, "optB88-vdW against rev-vdW-DF2": {"on_each_member's_sign": {"agree": 5, "disagree": 0}, "on_each_pair's_order": {"agree": 0, "disagree": 0, "too_close_to_tell": 10}, "mean_difference": 0.008, "mean_absolute_difference_as_percent_of_the_mean_size": 0.8, "mean_absolute_difference_in_changes_between_members_as_percent_of_their_mean_size": null}, "BEEF-vdW against rev-vdW-DF2": {"on_each_member's_sign": {"agree": 5, "disagree": 0}, "on_each_pair's_order": {"agree": 0, "disagree": 0, "too_close_to_tell": 10}, "mean_difference": 0.01, "mean_absolute_difference_as_percent_of_the_mean_size": 1.0, "mean_absolute_difference_in_changes_between_members_as_percent_of_their_mean_size": null}}}]}